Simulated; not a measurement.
{"formula": "CaIn2As2O7", "space_group": "R32", "property": "lattice thermal conductivity", "of": {"temperature_K": 300}, "method": {"name": "harmonic phonons by finite displacements in r²SCAN", "program": "Our DFT code for the forces and phonopy 4.13 for the interpolation, with our own scripts for the force constants and sums", "known_error": "In our tests of r²SCAN, 11 of 136 crystals with a measured structure had an imaginary mode, and in 7 crystals whose lowest mode was at 20i to 73i cm⁻¹, VASP's lay within 9 cm⁻¹ of it."}, "notes": ["Wavevectors q are in the reciprocal axes of the conventional cell.", "The remaining notes are on the crystal's structure and ground state.", "The gap in r²SCAN is typically 20 to 30% too narrow, by our tests."], "caution": "Some of these results are doubtful; see the notes after them.", "values": {"conductivity_W_per_m_K": null}, "structure": {"cell": {"a": 5.402, "c": 24.955}, "sites": [["Ca", "3a", 0, 0, 0], ["In", "6c", 0, 0, 0.4215], ["As", "6c", 0, 0, 0.2394], ["O", "3b", 0, 0, 0.5], ["O", "18f", -0.0022, 0.2864, 0.2748]], "relaxed_in": "r²SCAN", "starting_structure": "a guess, made by putting other elements into a known structure and scaling its cell"}, "ground_state": {"method": "r²SCAN", "program": "our DFT code", "energy_above_hull_meV_per_atom": 154, "magnetic_order": "none"}, "notes_on_the_results": {"notes": ["No conductivity was calculated, since the Boltzmann equation needs every phonon to be real.", "There are imaginary modes at 4 of the 4 wavevectors that were calculated. The lowest calculated mode is 56i cm⁻¹ at q = (0, 0, 3/2). It has 96% of its kinetic energy on O, and moves the atoms mostly perpendicular to c. O moves furthest. So the crystal would distort at 0 K, unless zero-point motion prevents it. Heat can make such a structure stable, which harmonic phonons can't show."]}, "run_times": {"this_property": ["Our DFT code, r²SCAN single point (12 atoms, 128 k-points): 18 s on 4 vCPUs (AMD EPYC).", "Our DFT code, r²SCAN single point, 58 runs: from 9 s (12 atoms, 128 k-points) to 22 s (24 atoms, 64 k-points) on 16 vCPUs (AMD EPYC), summing to 16 min.", "Our DFT code, r²SCAN DFPT permittivity and Born charges with their ground state (12 atoms, 49 k-points, further k-points of its own for the field's response): 13 s on 16 vCPUs (AMD EPYC).", "phonopy, phonon spectrum and thermal properties from given force constants (12 atoms): 4 s on 4 vCPUs (AMD EPYC).", "phonopy, phonon density of states from given force constants (12 atoms): 3 s on 4 vCPUs (AMD EPYC).", "Together these used 4.2 vCPU-hours."]}}